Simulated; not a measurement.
{"property": "how strain changes a point defect's energies", "host": "α-Al2O3", "formula": "Al2O3", "defect": "an interstitial N", "symbol": "N_i", "method": "Plane-wave PAW DFT, in a supercell of 190 sites with one k-point away from Γ, Gaussian smearing of 0.01 eV and no symmetry, at 0 K and without vibrations, dispersion or spin–orbit coupling. Each charge starts from its own lowest site, structure and spin, which a search of many sites, rebonded shapes and random moves had found in r²SCAN and HSE06, without strain. HSE06 relaxed the atoms to 0.005 eV/Å without strain, and to 0.01 at each strain of the series. DD-r²SCAN and r²SCAN each moved the atoms again, without strain. Each method has its own lattice and elastic constants, and its cutoff's middle is 510 eV in HSE06, 570 eV in DD-r²SCAN and 570 eV in r²SCAN. DD-r²SCAN is a dielectric-dependent global hybrid on r²SCAN, whose 32.2% of exact exchange is the inverse of r²SCAN's optical permittivity. G₀W₀ gives only the slope of the host's gap, on r²SCAN's orbitals and lattice and among 4×4×4 k-points. Each relaxed cell was searched for lower electronic states, with an open shell's net spin held. A strained one starts from the unstrained structure and magnetic order, so another form may come lower under strain. Dipoles come from the stress less the perfect supercell's, averaged over the defect's own symmetry. Charged formation energies have Kumagai and Oba's correction, with r²SCAN's static permittivity and its slope in the strain. Their dipoles take the band edge's own slope, in place of the program's estimated offset.", "known_error": "Against measurements, and as a share of their mean size, HSE06 missed the volumes of 12 dopants in Si, Ge, GaAs and diamond by 20% on average, the pressure shifts of 16 levels in Si, Ge, GaAs and InP by 19%, and the traceless dipoles of 6 defects in Si and diamond by 26%, with every clear sign right. Most of those levels' shifts are largely the band's own. No other host was checked, and so no oxide or nitride.", "definitions": "Strain and stress are positive in tension. The conventional cell's a lies along x and its b in the plane of x and y, and tensors are listed as xx, yy, zz, yz, xz and xy. The elastic dipole is minus the formation energy's slope in the strain, with the atoms' chemical potentials fixed. The relaxation volume is that energy's slope in the pressure, where 1 Å³ is 6.24 meV/GPa. It's the crystal's change of volume at a fixed number of sites. An atom's listed neighbours are only its nearest, and may leave out bonds that are over about a tenth longer. A charged defect's values depend on where its electrons go, and have the Fermi level tied to the valence band's top unless they name the conduction band. Where a strain splits either edge, dipoles and slopes take its mean, while the series takes the highest valence state and the lowest conduction one. Under biaxial strain the crystal is a film on the named plane with a free face, and under uniaxial stress a bar along the named direction with free sides, both by linear elasticity. Slopes are for the printed orientation under each equivalent plane or direction. The series takes at each sign the one that lowers the energy most, as if the defect could turn. Each charge is oriented and turned by itself, so the difference of two charges' printed slopes needn't be a level's. The values hold only for the printed form and its copies under the host's symmetry. Any form on an unlike site or along an unlike bond wasn't strained, though it can lie close in energy and have slopes of the other sign.", "notes": ["At the charge -3: The search met a lower arrangement of the same atoms, as another defect or with the host rebuilt, so this one is only metastable.", "At the charge -3: The search had doubts of its own about this state, such as a rearranged host or a poor fit to a point charge.", "By the search it can also take the charge +1, +2 and +3, at which it wasn't strained.", "All the methods share a supercell and k-point that needn't have the host's symmetry. Where an unpaired electron has nearly equal orbitals to choose from, that can pick one or turn the dipole."], "host_crystal": {"space_group": "R-3c", "a_b_c_Å": {"HSE06": [4.753, 4.753, 12.98], "DD-r²SCAN": [4.719, 4.719, 12.89], "r²SCAN": [4.759, 4.759, 12.996]}, "volume_per_atom_Å3": {"HSE06": 8.46, "DD-r²SCAN": 8.29, "r²SCAN": 8.5}, "bulk_modulus_GPa": {"HSE06": 258, "DD-r²SCAN": 277, "r²SCAN": 255}, "elastic_constants_in_HSE06_GPa": {"C11": 500, "C12": 166, "C13": 121, "C14": 21, "C24": -21, "C33": 503, "C44": 150, "C56": 21, "C66": 167}, "band_gap_eV": {"HSE06": 8.17, "DD-r²SCAN": 10.51, "r²SCAN": 7.15}, "gap_under_pressure_meV_per_GPa": {"HSE06": 51.3, "DD-r²SCAN": 50.2, "r²SCAN": 49.6, "G₀W₀": 56.8}, "dipole_to_add_per_unit_charge_for_the_conduction_band_in_HSE06_eV": [17.6, 17.6, 5.3, 0.0, 0.0, 0.0]}, "states": [{"charge": 0, "net_spin_μB": 1, "structure_in_HSE06": {"point_group_within_0.04_Å": "1", "in_words": "One N has 1 O at 1.30 Å and 3 Al at 1.87 to 2.04 Å, and lies 0.36 Å from a site of O, which in the perfect crystal has 4 neighbours at a mean 1.91 Å. One O lies between the sites, with 1 N at 1.30 Å and 1 Al at 1.72 Å. The host's other largest moves are Al by 0.35 Å. The largest moments, in μB, are 0.42 on N and 0.35 on O.", "nearest_atoms_Å": ["O 0.33 -0.53 -0.20", "N -0.33 0.53 0.20", "Al 0.86 -1.46 1.15", "Al 0.74 1.71 -0.79", "Al -1.67 0.19 1.52", "Al -1.75 0.27 -1.23"]}, "Bader_charges_and_volumes_in_HSE06": "N -0.94 e and 9.5 Å³; O -0.85 e and 8.5 Å³; the perfect host's Al +2.59 e and 3.1 Å³; the perfect host's O -1.72 e and 12.0 Å³", "elastic_dipole_eV": {"HSE06": [14.6, 23.0, 14.4, -7.0, 2.5, -4.8], "DD-r²SCAN": [13.0, 23.1, 12.4, 0.2, 0.0, -0.8], "r²SCAN": [14.4, 23.0, 14.4, -6.9, 2.3, -4.7]}, "relaxation_volume_Å3": {"HSE06": 10.7, "DD-r²SCAN": 9.3, "r²SCAN": 10.8}, "slopes_of_the_formation_energy": {"meV_per_%_of_biaxial_strain": {"(0 0 1)": {"HSE06": -306, "DD-r²SCAN": -301, "r²SCAN": -306}}, "meV_per_%_of_strain_under_uniaxial_stress": {"[1 0 0]": {"HSE06": -66, "DD-r²SCAN": -40, "r²SCAN": -66}, "[0 1 0]": {"HSE06": -186, "DD-r²SCAN": -148, "r²SCAN": -185}, "[1 1 0]": {"HSE06": -70, "DD-r²SCAN": -131, "r²SCAN": -73}}}}, {"charge": -1, "net_spin_μB": 0, "structure_in_HSE06": {"point_group_within_0.1_Å": "1", "in_words": "One N has 1 O at 1.47 Å and 3 Al at 1.83 to 1.89 Å, and lies 0.51 Å from a site of O, which in the perfect crystal has 4 neighbours at a mean 1.91 Å. One O lies between the sites, with 1 N at 1.47 Å and 2 Al at 1.80 to 1.89 Å.", "nearest_atoms_Å": ["O 0.06 -0.49 -0.54", "N -0.06 0.49 0.54", "Al 1.59 0.14 -1.24", "Al -0.85 1.64 -0.65", "Al -0.80 -1.20 0.98", "Al 1.54 0.22 1.52"]}, "Bader_charges_and_volumes_in_HSE06": "N -1.41 e and 10.4 Å³; O -1.15 e and 8.8 Å³", "elastic_dipole_eV": {"HSE06": [16.2, 21.8, 9.4, 2.4, -3.4, -3.1], "DD-r²SCAN": [17.0, 22.9, 10.0, 2.5, -3.5, -3.3], "r²SCAN": [16.2, 21.8, 9.4, 2.5, -3.3, -3.1]}, "relaxation_volume_Å3": {"HSE06": 9.7, "DD-r²SCAN": 9.5, "r²SCAN": 9.8}, "relaxation_volume_with_the_Fermi_level_at_the_conduction_band_Å3": {"HSE06": 1.5, "DD-r²SCAN": 1.4, "r²SCAN": 1.8}, "slopes_of_the_formation_energy": {"meV_per_%_of_biaxial_strain": {"(0 0 1)": {"HSE06": -334, "DD-r²SCAN": -351, "r²SCAN": -336}}, "meV_per_%_of_strain_under_uniaxial_stress": {"[1 0 0]": {"HSE06": -77, "DD-r²SCAN": -81, "r²SCAN": -78}, "[0 1 0]": {"HSE06": -167, "DD-r²SCAN": -177, "r²SCAN": -169}, "[1 1 0]": {"HSE06": -108, "DD-r²SCAN": -114, "r²SCAN": -109}}}}, {"charge": -3, "net_spin_μB": 0, "structure_in_HSE06": {"point_group_within_0.1_Å": "1", "in_words": "One N lies between the sites, with 4 Al at 1.82 to 1.84 Å. One O lies between the sites, with 4 Al at 1.83 to 1.94 Å and 1 O at 2.14 Å. A site of O, which in the perfect crystal has 4 neighbours at a mean 1.91 Å, is empty, with 2 Al at 1.61 to 1.63 Å and 2 Al at 2.00 Å from its middle. The host's other largest moves are Al by 0.55 Å, O by 0.47 Å, O by 0.42 Å and O by 0.37 Å.", "nearest_atoms_Å": ["O 0.13 0.53 1.02", "N 0.08 -0.48 -0.96", "Al 0.62 1.23 -0.60", "Al 0.63 -1.29 0.58", "Al -1.62 -0.08 -1.48", "Al 0.59 -1.22 -2.57", "Al 0.61 1.20 2.67", "Al -1.64 0.03 1.33", "O -1.21 1.60 2.31", "O 1.74 -0.23 2.38", "O 1.77 0.12 -2.54"]}, "Bader_charges_and_volumes_in_HSE06": "N -2.40 e and 12.2 Å³; O -1.73 e and 10.1 Å³", "elastic_dipole_eV": {"HSE06": [38.9, 42.1, 9.0, 4.4, 0.3, -0.9], "DD-r²SCAN": [40.7, 44.2, 9.6, 4.7, 0.3, -1.0], "r²SCAN": [38.9, 42.2, 8.9, 4.5, 0.3, -0.9]}, "relaxation_volume_Å3": {"HSE06": 18.2, "DD-r²SCAN": 17.8, "r²SCAN": 18.4}, "relaxation_volume_with_the_Fermi_level_at_the_conduction_band_Å3": {"HSE06": -6.5, "DD-r²SCAN": -6.3, "r²SCAN": -5.5}, "slopes_of_the_formation_energy": {"meV_per_%_of_biaxial_strain": {"(0 0 1)": {"HSE06": -766, "DD-r²SCAN": -802, "r²SCAN": -769}}, "meV_per_%_of_strain_under_uniaxial_stress": {"[1 0 0]": {"HSE06": -240, "DD-r²SCAN": -252, "r²SCAN": -241}, "[0 1 0]": {"HSE06": -294, "DD-r²SCAN": -310, "r²SCAN": -296}, "[1 1 0]": {"HSE06": -273, "DD-r²SCAN": -287, "r²SCAN": -276}}}}], "levels": [{"transition": "(0/-1)", "above_the_valence_band_eV": {"HSE06": 3.88, "DD-r²SCAN": 5.02, "r²SCAN": 3.08}, "growth_of_its_distance_from_the_valence_band_meV_per_GPa": {"HSE06": -7, "DD-r²SCAN": 1, "r²SCAN": -6}, "growth_of_its_distance_from_the_conduction_band_meV_per_GPa": {"HSE06": 58, "DD-r²SCAN": 49, "r²SCAN": 56}}, {"transition": "(-1/-3)", "above_the_valence_band_eV": {"HSE06": 5.89, "DD-r²SCAN": 7.09, "r²SCAN": 5.04}, "growth_of_its_distance_from_the_valence_band_meV_per_GPa": {"HSE06": 27, "DD-r²SCAN": 26, "r²SCAN": 27}, "growth_of_its_distance_from_the_conduction_band_meV_per_GPa": {"HSE06": 25, "DD-r²SCAN": 24, "r²SCAN": 23}}], "agreement_of_the_methods": "Each of the defect's volumes and slopes has 3 methods. Of the 21 that aren't close to zero, they differ on the sign of 1 (the shift of (0/-1) from the valence band), and their range is a median 5% of the largest size. They differ on the order of the charges' volumes.", "series_in_HSE06": {"hydrostatic_pressure": {"volume_change_%": [-1.5, 0.0, 1.5], "pressure_GPa": [3.99, 0.0, -3.74], "band_gap_eV": [8.369, 8.17, 7.973], "charge_0": {"change_in_formation_energy_meV": [260, 0, -256], "mean_distance_from_N_to_its_1_nearest_O_Å": [1.306, 1.304, 1.304]}, "charge_-1": {"change_in_formation_energy_meV": [235, 0, -230], "mean_distance_from_N_to_its_1_nearest_O_Å": [1.467, 1.469, 1.471]}, "charge_-3": {"change_in_formation_energy_meV": [438, 0, -441], "mean_distance_from_N_to_its_4_nearest_Al_Å": [1.827, 1.831, 1.835]}, "(0/-1)_above_the_valence_band_eV": [3.857, 3.882, 3.908], "(-1/-3)_above_the_valence_band_eV": [5.99, 5.888, 5.783]}, "biaxial_strain_on_(0 0 1)": {"strain_%": [-2.0, -1.0, 0.0, 1.0, 2.0], "stress_GPa": [-13.01, -6.29, 0.0, 5.88, 11.37], "volume_change_per_unit_strain": 1.52, "band_gap_eV": [8.594, 8.408, 8.17, 7.843, 7.519], "rise_of_the_valence_top_beyond_its_mean_slope_meV": [222, 88, 0, -2, -6], "charge_0": {"change_in_formation_energy_meV": [624, 309, 0, -304, -603], "mean_distance_from_N_to_its_1_nearest_O_Å": [1.303, 1.304, 1.304, 1.306, 1.307]}, "charge_-1": {"change_in_formation_energy_meV": [432, 244, 0, -334, -667], "mean_distance_from_N_to_its_1_nearest_O_Å": [1.468, 1.468, 1.469, 1.47, 1.471]}, "charge_-3": {"change_in_formation_energy_meV": [839, 492, 0, -752, -1496], "mean_distance_from_N_to_its_4_nearest_Al_Å": [1.821, 1.826, 1.831, 1.837, 1.843]}, "(0/-1)_above_the_valence_band_eV": [3.69, 3.818, 3.882, 3.852, 3.819], "(-1/-3)_above_the_valence_band_eV": [6.092, 6.012, 5.888, 5.679, 5.474]}, "uniaxial_stress_along_[1 0 0]_unless_another_is_named": {"strain_%": [-1.0, 0.0, 1.0], "stress_GPa": [-4.3, 0.0, 4.23], "volume_change_per_unit_strain": 0.53, "band_gap_eV": [8.242, 8.17, 8.053], "rise_of_the_valence_top_beyond_its_mean_slope_meV": [40, 0, 0], "charge_0": {"direction": ["[1 0 0]", null, "[0 1 0]"], "change_in_formation_energy_meV": [65, 0, -186], "mean_distance_from_N_to_its_1_nearest_O_Å": [1.306, 1.304, 1.303]}, "charge_-1": {"direction": ["[1 0 0]", null, "[0 1 0]"], "change_in_formation_energy_meV": [38, 0, -169], "mean_distance_from_N_to_its_1_nearest_O_Å": [1.469, 1.469, 1.47]}, "charge_-3": {"direction": ["[1 0 0]", null, "[0 1 0]"], "change_in_formation_energy_meV": [111, 0, -295], "mean_distance_from_N_to_its_4_nearest_Al_Å": [1.829, 1.831, 1.835]}, "(0/-1)_above_the_valence_band_eV": [3.855, 3.882, 3.899], "(-1/-3)_above_the_valence_band_eV": [5.925, 5.888, 5.825]}}, "run_times": ["HSE06 relaxation and search for lower states of the perfect supercell, in the DFT code (190 atoms): 35 s on one H200.", "HSE06 relaxation and search for lower states, in the DFT code, 3 runs (191 atoms): 3,073 to 4,262 s each on 8 vCPUs (Intel Xeon).", "HSE06 relaxations and searches for lower states under strain of the perfect supercell, in the DFT code (190 atoms): 43 s on one H100.", "HSE06 relaxations and searches for lower states under strain of the perfect supercell, in the DFT code, 3 runs (190 atoms): 38 to 74 s each on one H200.", "HSE06 relaxations and searches for lower states under strain, in the DFT code, 3 runs (191 atoms): 22,246 to 24,705 s each on 8 vCPUs (Intel Xeon).", "DD-r²SCAN relaxation and search for lower states of the perfect supercell, in the DFT code (190 atoms): 36 s on one H200.", "DD-r²SCAN relaxation and search for lower states, in the DFT code, 3 runs (191 atoms): 35 to 59 s each on one H100.", "r²SCAN relaxation and search for lower states of the perfect supercell, in the DFT code (190 atoms): 118 s on 8 vCPUs (AMD EPYC).", "r²SCAN relaxation and search for lower states, in the DFT code, 3 runs (191 atoms): 202 to 820 s each on 8 vCPUs (AMD EPYC, Intel Xeon)."]}